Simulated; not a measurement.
{"series": "Slip in hcp Be", "what_changes": "the fault or slip", "about": "These values are gathered from the members' own records, and the series may have further members that aren't given here. A pair of members is compared in the methods that have both. The methods disagree on it if two put it in opposite orders, each by more than any stated margin, and it's otherwise too close to tell if one is within that margin. Signs are counted likewise. A percentage is null where the mean size is within the margin. Agreement between methods doesn't show that they're right.", "quantities": [{"quantity": "the highest energy on the straight path, in mJ/m²", "methods_and_checks": ["r²SCAN relaxed a member in the DFT code, with plane waves and PAW, and any other functional is a single point on that structure, scaled to its own volume but for HSE06 and TASK. The energy of slip hasn't been checked against measurements."], "members": [{"member": "slip by 1/3[-1 -1 2 3] on (1 1 -2 2)", "r2SCAN": 2129.0, "PBEsol": 2028.0, "RPBE": 1866.0, "LDA": 2140.0}, {"member": "slip by 1/3[-1 2 -1 0] on (1 0 -1 0)", "r2SCAN": 1092.0, "PBEsol": 1069.0, "RPBE": 1028.0, "LDA": 1114.0}, {"member": "slip by 1/3[-1 2 -1 0] on (1 0 -1 1)", "r2SCAN": 1776.0, "PBEsol": 1704.0, "RPBE": 1570.0, "LDA": 1821.0}, {"member": "slip by 1/3[1 -1 0 0] on (0 0 0 1)", "r2SCAN": 858.0, "PBEsol": 830.0, "RPBE": 804.0, "LDA": 856.0}, {"member": "slip by 1/3[2 -1 -1 0] on (0 0 0 1)", "r2SCAN": 1675.0, "PBEsol": 1608.0, "RPBE": 1547.0, "LDA": 1663.0}], "agreement": {"margin": 5.0, "all methods": {"on_each_member's_sign": {"agree": 5, "disagree": 0}, "on_each_pair's_order": {"agree": 10, "disagree": 0}}, "PBEsol against r2SCAN": {"on_each_member's_sign": {"agree": 5, "disagree": 0}, "on_each_pair's_order": {"agree": 10, "disagree": 0}, "mean_difference": -58.2, "mean_absolute_difference_as_percent_of_the_mean_size": 3.9, "mean_absolute_difference_in_changes_between_members_as_percent_of_their_mean_size": 6.2}, "RPBE against r2SCAN": {"on_each_member's_sign": {"agree": 5, "disagree": 0}, "on_each_pair's_order": {"agree": 10, "disagree": 0}, "mean_difference": -143.0, "mean_absolute_difference_as_percent_of_the_mean_size": 9.5, "mean_absolute_difference_in_changes_between_members_as_percent_of_their_mean_size": 17.4}, "LDA against r2SCAN": {"on_each_member's_sign": {"agree": 5, "disagree": 0}, "on_each_pair's_order": {"agree": 10, "disagree": 0}, "mean_difference": 12.8, "mean_absolute_difference_as_percent_of_the_mean_size": 1.2, "mean_absolute_difference_in_changes_between_members_as_percent_of_their_mean_size": 4.3}}}, {"quantity": "the highest energy on the path that relaxes sideways, in mJ/m²", "methods_and_checks": ["r²SCAN relaxed a member in the DFT code, with plane waves and PAW, and any other functional is a single point on that structure, scaled to its own volume but for HSE06 and TASK. The energy of slip hasn't been checked against measurements."], "members": [{"member": "slip by 1/3[-1 -1 2 3] on (1 1 -2 2)", "r2SCAN": 1932.0, "PBEsol": 1850.0, "RPBE": 1714.0, "LDA": 1958.0}, {"member": "slip by 1/3[-1 2 -1 0] on (1 0 -1 1)", "r2SCAN": 1693.0, "PBEsol": 1625.0, "RPBE": 1494.0, "LDA": 1740.0}, {"member": "slip by 1/3[2 -1 -1 0] on (0 0 0 1)", "r2SCAN": 857.0, "PBEsol": 830.0, "RPBE": 804.0, "LDA": 856.0}], "agreement": {"margin": 5.0, "all methods": {"on_each_member's_sign": {"agree": 3, "disagree": 0}, "on_each_pair's_order": {"agree": 3, "disagree": 0}}, "PBEsol against r2SCAN": {"on_each_member's_sign": {"agree": 3, "disagree": 0}, "on_each_pair's_order": {"agree": 3, "disagree": 0}, "mean_difference": -59.0, "mean_absolute_difference_as_percent_of_the_mean_size": 3.9, "mean_absolute_difference_in_changes_between_members_as_percent_of_their_mean_size": 5.1}, "RPBE against r2SCAN": {"on_each_member's_sign": {"agree": 3, "disagree": 0}, "on_each_pair's_order": {"agree": 3, "disagree": 0}, "mean_difference": -157.0, "mean_absolute_difference_as_percent_of_the_mean_size": 10.5, "mean_absolute_difference_in_changes_between_members_as_percent_of_their_mean_size": 15.3}, "LDA against r2SCAN": {"on_each_member's_sign": {"agree": 3, "disagree": 0}, "on_each_pair's_order": {"agree": 3, "disagree": 0}, "mean_difference": 24.0, "mean_absolute_difference_as_percent_of_the_mean_size": 1.7, "mean_absolute_difference_in_changes_between_members_as_percent_of_their_mean_size": 4.5}}}]}